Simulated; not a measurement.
{"property": "how strain changes a point defect's energies", "host": "zinc-blende BN", "formula": "BN", "defect": "an interstitial H paired with an interstitial H", "symbol": "H_i–H_i", "method": "Plane-wave PAW DFT, in a supercell of 256 sites with one k-point away from Γ, Gaussian smearing of 0.01 eV and no symmetry, at 0 K and without vibrations, dispersion or spin–orbit coupling. Each charge starts from its own lowest site, structure and spin, which a search of many sites, rebonded shapes and random moves had found in r²SCAN and HSE06, without strain and with an older build. HSE06 relaxed the atoms to 0.005 eV/Å without strain, and to 0.01 at each strain of the series. DD-r²SCAN and r²SCAN each moved the atoms again, without strain. Each method has its own lattice and elastic constants, and its cutoff's middle is 510 eV in HSE06, 570 eV in DD-r²SCAN and 570 eV in r²SCAN. DD-r²SCAN is a dielectric-dependent global hybrid on r²SCAN, whose 22.4% of exact exchange is the inverse of r²SCAN's optical permittivity. G₀W₀ gives only the slope of the host's gap, on r²SCAN's orbitals and lattice and among 6×6×6 k-points. Each relaxed cell was searched for lower electronic states. A strained one starts from the unstrained structure and magnetic order, so another form may come lower under strain. Dipoles come from the stress less the perfect supercell's, averaged over the defect's own symmetry. Charged formation energies have Kumagai and Oba's correction, with r²SCAN's static permittivity and its slope in the strain. Their dipoles take the band edge's own slope, in place of the program's estimated offset.", "known_error": "Against measurements, and as a share of their mean size, HSE06 missed the volumes of 12 dopants in Si, Ge, GaAs and diamond by 20% on average, the pressure shifts of 16 levels in Si, Ge, GaAs and InP by 19%, and the traceless dipoles of 6 defects in Si and diamond by 26%, with every clear sign right. Most of those levels' shifts are largely the band's own. No other host was checked, and so no oxide or nitride.", "definitions": "Strain and stress are positive in tension. The conventional cell's a lies along x and its b in the plane of x and y, and tensors are listed as xx, yy, zz, yz, xz and xy. The elastic dipole is minus the formation energy's slope in the strain, with the atoms' chemical potentials fixed. The relaxation volume is that energy's slope in the pressure, where 1 Å³ is 6.24 meV/GPa. It's the crystal's change of volume at a fixed number of sites. An atom's listed neighbours are only its nearest, and may leave out bonds that are over about a tenth longer. A charged defect's values depend on where its electrons go, and have the Fermi level tied to the valence band's top unless they name the conduction band. Where a strain splits either edge, dipoles and slopes take its mean, while the series takes the highest valence state and the lowest conduction one. Under biaxial strain the crystal is a film on the named plane with a free face, and under uniaxial stress a bar along the named direction with free sides, both by linear elasticity. Slopes are for the printed orientation under each equivalent plane or direction. The series takes at each sign the one that lowers the energy most, as if the defect could turn. Each charge is oriented and turned by itself, so the difference of two charges' printed slopes needn't be a level's.", "notes": ["At the charge +2: In the search this pair lay above its separated parts at every Fermi level, so it isn't bound, and would last only while they can't move."], "host_crystal": {"space_group": "F-43m", "a_b_c_Å": {"HSE06": [3.596, 3.596, 3.596], "DD-r²SCAN": [3.592, 3.592, 3.592], "r²SCAN": [3.61, 3.61, 3.61]}, "volume_per_atom_Å3": {"HSE06": 5.81, "DD-r²SCAN": 5.79, "r²SCAN": 5.88}, "bulk_modulus_GPa": {"HSE06": 404, "DD-r²SCAN": 411, "r²SCAN": 390}, "elastic_constants_in_HSE06_GPa": {"C11": 841, "C12": 186, "C44": 482}, "band_gap_eV": {"HSE06": 5.8, "DD-r²SCAN": 6.7, "r²SCAN": 5.0}, "gap_under_pressure_meV_per_GPa": {"HSE06": 3.3, "DD-r²SCAN": 3.8, "r²SCAN": 3.3, "G₀W₀": 5.0}, "dipole_to_add_per_unit_charge_for_the_conduction_band_in_HSE06_eV": [1.3, 1.3, 1.3, 0.0, 0.0, 0.0]}, "states": [{"charge": 2, "net_spin_μB": 0, "structure_in_HSE06": {"point_group_within_0.04_Å": "m", "in_words": "One H lies between the sites, with 1 N at 1.00 Å. One H lies between the sites, with 1 N at 1.01 Å. The host's other largest moves are B by 0.46 Å and B by 0.43 Å.", "nearest_atoms_Å": ["H -0.41 0.41 -0.53", "H 0.41 -0.41 0.53", "N -0.30 0.30 0.46", "B -1.50 1.50 -0.92", "B 0.82 -0.82 -0.96"]}, "Bader_charges_and_volumes_in_HSE06": "H +0.35 e and 1.5 Å³; H +0.45 e and 1.1 Å³; the perfect host's B +2.24 e and 1.5 Å³; the perfect host's N -2.24 e and 10.1 Å³", "elastic_dipole_eV": {"HSE06": [19.7, 19.7, 21.6, 1.1, -1.1, -8.3], "DD-r²SCAN": [20.0, 20.0, 22.0, 1.1, -1.1, -8.6], "r²SCAN": [19.7, 19.7, 22.0, 1.0, -1.0, -8.4]}, "relaxation_volume_Å3": {"HSE06": 8.1, "DD-r²SCAN": 8.1, "r²SCAN": 8.4}, "relaxation_volume_with_the_Fermi_level_at_the_conduction_band_Å3": {"HSE06": 9.1, "DD-r²SCAN": 9.3, "r²SCAN": 9.5}, "slopes_of_the_formation_energy": {"meV_per_%_of_biaxial_strain": {"(0 0 1)": {"HSE06": -299, "DD-r²SCAN": -304, "r²SCAN": -302}, "(0 1 0), (1 0 0)": {"HSE06": -327, "DD-r²SCAN": -334, "r²SCAN": -334}}, "meV_per_%_of_strain_under_uniaxial_stress": {"[1 1 0]": {"HSE06": -69, "DD-r²SCAN": -69, "r²SCAN": -68}, "[1 -1 0]": {"HSE06": -233, "DD-r²SCAN": -239, "r²SCAN": -236}, "[1 0 -1], [0 1 1]": {"HSE06": -175, "DD-r²SCAN": -179, "r²SCAN": -178}, "[0 1 -1], [1 0 1]": {"HSE06": -154, "DD-r²SCAN": -158, "r²SCAN": -158}}}}, {"charge": 0, "net_spin_μB": 0, "structure_in_HSE06": {"point_group_within_0.04_Å": "3m", "in_words": "One H lies between the sites, with 1 B at 1.09 Å. One H lies between the sites, with 1 N at 0.98 Å. The host's other largest moves are B by 0.63 Å.", "nearest_atoms_Å": ["H 0.73 -0.73 -0.73", "H -0.73 0.73 0.73", "N -1.30 1.30 1.30", "B 0.10 -0.10 -0.10"]}, "Bader_charges_and_volumes_in_HSE06": "H -0.66 e and 2.5 Å³; H +0.33 e and 1.5 Å³", "elastic_dipole_eV": {"HSE06": [18.9, 18.9, 18.9, 6.2, -6.2, -6.2], "DD-r²SCAN": [19.1, 19.1, 19.1, 6.2, -6.2, -6.2], "r²SCAN": [18.6, 18.6, 18.6, 6.0, -6.0, -6.0]}, "relaxation_volume_Å3": {"HSE06": 7.5, "DD-r²SCAN": 7.4, "r²SCAN": 7.6}, "slopes_of_the_formation_energy": {"meV_per_%_of_biaxial_strain": {"(0 0 1), (0 1 0), (1 0 0)": {"HSE06": -294, "DD-r²SCAN": -300, "r²SCAN": -293}}, "meV_per_%_of_strain_under_uniaxial_stress": {"[1 1 0], [0 1 -1], [1 0 1]": {"HSE06": -87, "DD-r²SCAN": -89, "r²SCAN": -88}, "[1 -1 0], [1 0 -1], [0 1 1]": {"HSE06": -209, "DD-r²SCAN": -213, "r²SCAN": -207}}}}], "levels": [{"transition": "(+2/0)", "above_the_valence_band_eV": {"HSE06": 1.95, "DD-r²SCAN": 2.37, "r²SCAN": 1.36}, "growth_of_its_distance_from_the_valence_band_meV_per_GPa": {"HSE06": -2, "DD-r²SCAN": -2, "r²SCAN": -2}, "growth_of_its_distance_from_the_conduction_band_meV_per_GPa": {"HSE06": 5, "DD-r²SCAN": 6, "r²SCAN": 6}}], "agreement_of_the_methods": "Each of the defect's volumes and slopes has 3 methods. Of the 13 that aren't close to zero, they agree on every sign, and their range is a median 2% of the largest size. They agree on the order of the charges' volumes.", "series_in_HSE06": {"hydrostatic_pressure": {"volume_change_%": [-1.5, 0.0, 1.5], "pressure_GPa": [6.24, 0.0, -5.89], "band_gap_eV": [5.824, 5.805, 5.784], "charge_+2": {"change_in_formation_energy_meV": [309, 0, -306], "the_same_at_the_conduction_band_meV": [348, 0, -347], "mean_distance_from_H_to_its_1_nearest_N_Å": [1.007, 1.007, 1.007]}, "charge_0": {"change_in_formation_energy_meV": [286, 0, -280], "mean_distance_from_H_to_its_1_nearest_B_Å": [1.086, 1.089, 1.092], "mean_distance_from_H_to_its_1_nearest_N_Å": [0.98, 0.982, 0.984]}, "(+2/0)_above_the_valence_band_eV": [1.935, 1.946, 1.959]}, "biaxial_strain_on_(0 0 1)_unless_another_is_named": {"strain_%": [-2.0, -1.0, 0.0, 1.0, 2.0], "stress_GPa": [-20.32, -9.8, 0.0, 9.12, 17.6], "volume_change_per_unit_strain": 1.56, "band_gap_eV": [5.566, 5.687, 5.805, 5.522, 5.257], "rise_of_the_valence_top_beyond_its_mean_slope_meV": [110, 52, 0, 95, 186], "what_spin–orbit_coupling_would_add_to_that_rise_meV": [-1, -1, 0, -8, -7], "charge_+2": {"plane": ["(0 0 1)", "(0 0 1)", null, "(0 1 0)", "(0 1 0)"], "change_in_formation_energy_meV": [810, 402, 0, -145, -311], "the_same_at_the_conduction_band_meV": [333, 167, 0, -710, -1406], "mean_distance_from_H_to_its_1_nearest_N_Å": [1.007, 1.007, 1.007, 1.007, 1.007]}, "charge_0": {"change_in_formation_energy_meV": [587, 294, 0, -292, -581], "mean_distance_from_H_to_its_1_nearest_B_Å": [1.084, 1.086, 1.089, 1.092, 1.095], "mean_distance_from_H_to_its_1_nearest_N_Å": [0.981, 0.98, 0.982, 0.984, 0.987]}, "(+2/0)_above_the_valence_band_eV": [1.834, 1.893, 1.946, 1.872, 1.811]}, "uniaxial_stress_along_[1 1 0]_unless_another_is_named": {"strain_%": [-1.0, 0.0, 1.0], "stress_GPa": [-9.84, 0.0, 9.25], "volume_change_per_unit_strain": 0.79, "band_gap_eV": [5.718, 5.805, 5.655], "rise_of_the_valence_top_beyond_its_mean_slope_meV": [53, 0, 47], "what_spin–orbit_coupling_would_add_to_that_rise_meV": [-7, 0, -7], "charge_+2": {"direction": ["[1 1 0]", null, "[1 -1 0]"], "change_in_formation_energy_meV": [176, 0, -143], "the_same_at_the_conduction_band_meV": [3, 0, -442], "mean_distance_from_H_to_its_1_nearest_N_Å": [1.006, 1.007, 1.007]}, "charge_0": {"direction": ["[1 1 0]", null, "[1 -1 0]"], "change_in_formation_energy_meV": [87, 0, -213], "mean_distance_from_H_to_its_1_nearest_B_Å": [1.088, 1.089, 1.091], "mean_distance_from_H_to_its_1_nearest_N_Å": [0.982, 0.982, 0.984]}, "(+2/0)_above_the_valence_band_eV": [1.902, 1.946, 1.911]}}, "run_times": ["HSE06 relaxation and search for lower states of the perfect supercell, in the DFT code (256 atoms): 29 s on one H200.", "HSE06 relaxation and search for lower states, in the DFT code, 2 runs (258 atoms): 30 s each on one H200.", "HSE06 relaxations and searches for lower states under strain of the perfect supercell, in the DFT code (256 atoms): 44 s on one H100.", "HSE06 relaxations and searches for lower states under strain of the perfect supercell, in the DFT code, 4 runs (256 atoms): 42 to 103 s each on one H200.", "HSE06 relaxations and searches for lower states under strain, in the DFT code, 2 runs (258 atoms): 160 to 174 s each on one H200.", "DD-r²SCAN relaxation and search for lower states of the perfect supercell, in the DFT code (256 atoms): 29 s on one H200.", "DD-r²SCAN relaxation and search for lower states, in the DFT code, 2 runs (258 atoms): 31 to 34 s each on one H200.", "r²SCAN relaxation and search for lower states of the perfect supercell, in the DFT code (256 atoms): 100 s on 8 vCPUs (AMD EPYC).", "r²SCAN relaxation and search for lower states, in the DFT code, 2 runs (258 atoms): 96 to 160 s each on 8 vCPUs (AMD EPYC, Intel Xeon)."]}